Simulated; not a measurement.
{"formula": "Sc2Pt2Ga", "space_group": "Immm", "property": "Bader charges", "method": {"name": "r²SCAN, with Bader's analysis of the density", "program": "our DFT code", "known_error": "In our tests on over 100 crystals, our DFT code's and VASP's mean charges of an element differed by 0.01 e in the median, and by about 0.3 e at most, in perchlorates, where our DFT code's match a calculation with all the electrons."}, "notes": ["A Bader charge is not an oxidation state: in a salt it's usually smaller, and in an alloy it also counts how the atoms share the space.", "Our own script averages the atoms' charges, and gives any maximum of the density on a bond between two like atoms of a non-metal or metalloid to those atoms.", "Electrons between the atoms, as in an electride, count as an atom's unless the density has a maximum there.", "The values leave out spin–orbit coupling."], "values": {"mean_charges_e": {"Sc": 1.65, "Pt": -1.69, "Ga": 0.09}, "mean_basin_volumes_Å3": {"Sc": 11.1, "Pt": 25.8, "Ga": 17.0}}, "structure": {"cell": {"a": 4.255, "b": 5.489, "c": 7.773}, "sites": [["Sc", "4i", 0, 0, 0.3024], ["Pt", "4g", 0, 0.2618, 0], ["Ga", "2b", 0, 0.5, 0.5]], "relaxed_in": "r²SCAN", "starting_structure": "a guess, made by putting other elements into a known structure and scaling its cell"}, "ground_state": {"method": "r²SCAN", "program": "our DFT code", "energy_above_hull_meV_per_atom": 72, "magnetic_order": "none"}, "run_times": {"this_property": ["Our DFT code, r²SCAN single point with Bader charges (5 atoms, 1,152 k-points): 24 s on 4 vCPUs (AMD EPYC)."]}}